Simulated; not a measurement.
{"film": "amorphous In–Ga oxide (In:Ga = 1:1)", "defect": "one added O", "series": "Added O atoms in amorphous In–Ga oxide (In:Ga = 1:1), from site to site", "method": "Plane-wave PAW DFT in our DFT code, at the one k-point (¼, ¼, ¼) and at the film's own fixed lattice. r²SCAN found the structures, with the middle of a smooth cutoff at 330 eV in the searches and then at 540 eV. HSE06, DD-PBE0 and HISS are single points at those structures, at 510 eV. DD-PBE0 has 1/ε∞ = 0.275 of exact exchange, by the film's calculated ε∞, and HISS is a double range-separated hybrid. An even number of electrons was relaxed without spin, and then tested for a lower magnetic state in r²SCAN, but in the hybrids only at a peroxide's saddles with a narrow gap. \"HSE06, relaxed\" is no single point, but has each structure converged again in HSE06. At each charge DFT relaxed starting structures about the site. Where a first round of those gave a form of the wanted sort, with an even number of electrons, a learned potential proposed more. The lowest form of that sort was taken, which needn't be the lowest in the cell. Where hops were searched, it then settled, step by step, into any lower minimum that it reaches with its charge kept, either over less than 0.2 eV or, if that minimum is no hop away, by a way no higher than its lowest hop. The film wasn't annealed about it. At −2 the added O is an oxide ion like the rest, and is taken to be the one that is left over when all O are matched to the perfect film's sites by the least movement. At 0 two O are bonded, as a peroxide. The first starts lay within about 3.5 Å of the chosen O, and were followed wherever they relaxed to. The charge −1, which has one hole within 4.2 Å of the added O, was searched from their forms. A single hole counts as trapped if two atoms have at least 0.45 of its spin in r²SCAN, by Hirshfeld's moments. r²SCAN tends to spread a hole, and to distort the film too little about it. It may find none where a hybrid would, and the hybrids' single points may bind one too weakly. That, or a missed form, would make the correlation energy U too low. So a hole was also relaxed in HSE06 directly, with the metals pushed back from one O near the defect, and the spin set there. It began from r²SCAN's lowest minimum, or from the form with no hole, and r²SCAN's starts may include its result. In \"HSE06, relaxed\", levels and comparisons between sites take the lower of the two forms, unless that hole went over 4.2 Å away. Where it's over 0.1 eV the lower, those comparisons leave out the other methods' values that involve this charge, as a film's means always do. They leave out those values in every method where HSE06's hole didn't stay at the defect, and r²SCAN's lies over 0.2 eV above one that spread or went elsewhere. A hop moves the defect by over 1.5 Å, or changes which anions are bonded to each other. It keeps its charge all the way, and in r²SCAN has a barrier back of at least 0.15 eV. Ways on which the charge leaves for a band weren't aimed at, and don't count. An oxide ion often moves by pushing on the next, so any O within 3 Å of it may make that move. But where the spare's own place moves no more than 1.5 Å, it's called a rearrangement, and isn't ranked among the ion's hops. A peroxide's paths were searched without spin, so a lower one on which its two holes part would be missed. A hop's barrier is r²SCAN's highest saddle over the start, with no zero-point energy or correction for images. Where it has several, those within 0.1 eV of that one were tested too, and some lower ones, as where its prefactor is large. So was every saddle at which a peroxide's bond is over 1.6 Å long, or shared with a third O, as the hybrids raise those. Its rate adds the waiting time over any of them that lengthens the wait by a quarter or more in some method. An untested one may still be the slowest. A rate is along that one way, and counts no time in any minimum but the start. A hop's end may fall further. A single hop may be undone, so these aren't the activation energies of diffusion. Climbing-image nudged elastic bands (NEBs) ran towards the likeliest neighbouring minima. A saddle was sought at each hump, and any that converged was relaxed down both sides, until saddles, or NEBs with no hump, joined the two ends, or a few rounds had run. The lowest hops found are given, with each sort of end in turn. Rates are from harmonic transition-state theory with quantum modes and no thermal expansion, times Skodje and Truhlar's tunnelling factor for a parabolic barrier. A prefactor is one saddle's rate divided by exp(−barrier/kT), so it includes the zero-point energy, which the barrier leaves out. Every method's rate has r²SCAN's prefactor, in which any other mode within 15 cm⁻¹ of zero counts as 15. The modes are the whole cell's, at the lower cutoff. Structures and charges are r²SCAN's. A way that was still unjoined after a few rounds of NEBs was dropped, unless those put it under every joined hop, in which case more were run. In, Ga and Zn count as bonded to O, F or N within 2.65, 2.35 and 2.5 Å, and to Cl within 0.35 more. Two anions are bonded within 2.1 Å, or 2.3 with Cl. A metal's count of O leaves out an added O₂. Its bond to O is broken or made if it passes that length by 0.15 Å on both sides.", "film's_making": "The film is modelled by 8 cubic, periodic and stoichiometric cells of 180 atoms, with no surface and no hydrogen of their own. A learned potential cooled each from a melt, at 10 K/ps from 1,900 to 700 K, at no pressure. r²SCAN relaxed the cells to zero pressure, though a cube keeps a shear stress of about 1 GPa, and aged them: it put a vacancy (neutral, and +2) or a proton at each O, or a hydride beside each metal atom, relaxed, undid that and relaxed again, and kept any form that was over 0.04 eV lower with no O–O or metal–metal bond. A wider search can still find lower ones. A sputtered or ALD film isn't made so, and its structure may differ.", "known_errors": "At 14 sites of seven such defects in two compositions, r²SCAN's search was repeated with about twice the starts and paths. Two, of F and Cl in an O's place, found lower starts and hadn't ended. Of the others' 14 lowest barriers, eight stayed within 0.05 eV, and six fell, by 3 to 23%, so a lower hop is often missed. Converged again in cells four times as large, in r²SCAN at the lower cutoff, 13 barriers moved by 0.06 eV (root mean square; 4% of their mean), and one of them by about 20%. Another, which moves 26 atoms, didn't converge there. At the same structures, 94 r²SCAN barriers, none of them O₂'s, differed in VASP by 0.05 eV (root mean square; 4% of their mean), and the oxide ion's by 9%. Against the RPA at the same structures, 131 barriers of F, Cl, N₂ and the oxide ion differed by 8% in r²SCAN, 4% in HSE06, 5% in DD-PBE0 and 14% in HISS (root mean squares, over their mean of 1.3 eV). But 31 of a peroxide were on average 5% under the RPA's in r²SCAN, and 28% over it in HSE06, 33% in DD-PBE0 and 55% in HISS. These defects' prefactors weren't tested, and nor was the harmonic approximation.", "lab_check": "We know of no measured barrier or rate that is surely this defect's, so these values are unchecked.", "cell": {"atoms": "In36 Ga36 O108", "side_Å": 13.31, "film's_density_g/cm³": 6.02}, "site": "cell 4, site 163, an O that was chosen at random, apart from its cell's others", "charges": [{"charge": "−2", "start": {"it_is": "an oxide ion", "its_anions": [{"atom": "O", "its_metals_(and_how_many_O_each_has)": "Ga at 1.88 Å (5 O), Ga at 1.90 Å (5 O), In at 2.24 Å (6 O), In at 2.27 Å (7 O)", "Bader_charge_e": -1.32}]}, "other_charges'_lowest_forms,_with_electrons_at_the_conduction_edge": {"0": {"away_Å": 6.8, "over_this_start,_with_that_move_but_no_barrier_eV": {"r²SCAN": 1.49, "HSE06": 1.72, "DD-PBE0": 2.52, "HISS": 2.5, "HSE06, relaxed": 1.78}}, "−1": {"away_Å": 0.3, "over_this_start,_with_that_move_but_no_barrier_eV": {"HSE06, relaxed": 1.8}}}, "search": "22 relaxations at neighbouring places, 20 NEBs and 20 saddles, some of which may be the same", "hops": [{"hop": "the spare oxide ion moves on", "the_spare's_place_moves,_whichever_O_takes_it,_by_Å": 4.25, "saddles_on_the_way": 1, "film's_change": {"furthest_move": "O by 1.63 Å", "move_over_0.5_Å": "6 O", "bonds_broken": "4 In–O and 1 Ga–O", "bonds_made": "3 In–O and 2 Ga–O"}, "saddle": {"its_unstable_mode_moves_most": "O", "moving_O's_metals": "In at 2.04 Å (5 O), In at 2.09 Å (6 O), In at 2.12 Å (7 O)", "atoms_within_3.5_Å_of_the_moving_O_xyz": "O 0.00 0.00 0.00; In 1.74 0.01 1.08; In -1.44 1.47 -0.38; In -0.68 -1.65 -1.15; O -0.79 -2.39 0.88; In -1.40 -0.73 2.27; O -2.27 -0.04 -1.75; O -0.21 1.80 -2.23; O 0.47 0.73 2.79; O -2.34 0.91 1.52; O 1.09 -1.04 -2.55; Ga 1.24 0.81 -2.81; O 3.10 -1.15 -0.21; O 3.01 1.38 0.25; O -0.67 3.21 0.62; O 1.94 -1.51 2.46", "imaginary_wavenumber_cm⁻¹": 64}, "end": {"it_is": "an oxide ion", "its_anions": [{"atom": "O", "its_metals_(and_how_many_O_each_has)": "Ga at 2.04 Å (5 O), In at 2.08 Å (6 O), In at 2.16 Å (6 O), In at 2.34 Å (7 O)", "Bader_charge_e": -1.3}]}, "end_over_the_start_eV": {"r²SCAN": 0.81, "HSE06": 0.91, "DD-PBE0": 0.95, "HISS": 1.19, "HSE06, relaxed": 0.88}, "barrier_eV": {"r²SCAN": 1.12, "HSE06": 1.13, "DD-PBE0": 1.15, "HISS": 1.26, "HSE06, relaxed": 1.12}, "barrier's_range_across_methods": {"eV": 0.14, "percent_of_their_mean": 13}, "zero-point_change_eV": -0.04, "rates": {"100 °C": {"prefactor_THz": 360.0, "log10_of_the_rate_per_second": {"r²SCAN": -0.6, "HSE06": -0.7, "DD-PBE0": -1.0, "HISS": -2.5, "HSE06, relaxed": -0.6}, "range_in_decades": 2.0}, "250 °C": {"prefactor_THz": 350.0, "log10_of_the_rate_per_second": {"r²SCAN": 3.7, "HSE06": 3.6, "DD-PBE0": 3.4, "HISS": 2.4, "HSE06, relaxed": 3.8}, "range_in_decades": 1.4}, "400 °C": {"prefactor_THz": 340.0, "log10_of_the_rate_per_second": {"r²SCAN": 6.1, "HSE06": 6.1, "DD-PBE0": 5.9, "HISS": 5.1, "HSE06, relaxed": 6.2}, "range_in_decades": 1.1}}}, {"hop": "the spare oxide ion moves on", "the_spare's_place_moves,_whichever_O_takes_it,_by_Å": 6.79, "saddles_on_the_way": 1, "film's_change": {"furthest_move": "O by 2.16 Å", "move_over_0.5_Å": "7 O and 1 Ga", "bonds_broken": "2 In–O and 3 Ga–O", "bonds_made": "2 In–O and 4 Ga–O"}, "saddle": {"its_unstable_mode_moves_most": "O", "moving_O's_metals": "Ga at 1.92 Å (5 O), Ga at 2.00 Å (5 O), In at 2.18 Å (6 O)", "atoms_within_3.5_Å_of_the_moving_O_xyz": "O 0.00 0.00 0.00; Ga -1.67 -0.90 -0.31; Ga -0.47 0.83 1.76; In 0.36 0.39 -2.12; O -1.51 -0.71 1.81; Ga 0.86 -2.31 0.56; O -0.63 -2.48 -0.54; O -1.53 -0.49 -2.20; O 1.34 1.15 2.12; O 2.19 1.49 -1.29; O -1.23 2.45 1.13; O -0.44 2.31 -1.88; O 2.35 -1.50 1.42; O 1.88 -1.10 -2.43; In 2.40 2.24 0.63; Ga -1.32 3.15 -0.54", "imaginary_wavenumber_cm⁻¹": 84}, "end": {"it_is": "an oxide ion", "its_anions": [{"atom": "O", "its_metals_(and_how_many_O_each_has)": "Ga at 1.91 Å (5 O), Ga at 2.01 Å (5 O), Ga at 2.05 Å (5 O), In at 2.34 Å (6 O)", "Bader_charge_e": -1.35}]}, "end_over_the_start_eV": {"r²SCAN": 1.26, "HSE06": 1.32, "DD-PBE0": 1.36, "HISS": 1.55, "HSE06, relaxed": 1.3}, "barrier_eV": {"r²SCAN": 1.49, "HSE06": 1.47, "DD-PBE0": 1.49, "HISS": 1.58, "HSE06, relaxed": 1.45}, "barrier's_range_across_methods": {"eV": 0.13, "percent_of_their_mean": 9}, "zero-point_change_eV": -0.02, "rates": {"100 °C": {"prefactor_THz": 99.0, "log10_of_the_rate_per_second": {"r²SCAN": -6.2, "HSE06": -5.8, "DD-PBE0": -6.1, "HISS": -7.4, "HSE06, relaxed": -5.6}, "range_in_decades": 1.8}, "250 °C": {"prefactor_THz": 99.0, "log10_of_the_rate_per_second": {"r²SCAN": -0.4, "HSE06": -0.1, "DD-PBE0": -0.4, "HISS": -1.3, "HSE06, relaxed": 0.0}, "range_in_decades": 1.3}, "400 °C": {"prefactor_THz": 100.0, "log10_of_the_rate_per_second": {"r²SCAN": 2.8, "HSE06": 3.0, "DD-PBE0": 2.8, "HISS": 2.1, "HSE06, relaxed": 3.1}, "range_in_decades": 1.0}}, "notes": ["In HISS there is little or no barrier back, so the end wouldn't last."]}], "barriers_of_the_other_hops_that_were_found,_in_r²SCAN_at_the_lower_cutoff_eV": [1.56, 1.56, 1.58, 1.63]}, {"charge": "0", "start": {"it_is": "a peroxide ion", "bonds": ["O–O at 1.477 Å"], "its_anions": [{"atom": "O", "its_metals_(and_how_many_O_each_has)": "In at 2.21 Å (5 O), In at 2.23 Å (6 O)", "Bader_charge_e": -0.72}, {"atom": "O", "its_metals_(and_how_many_O_each_has)": "In at 2.13 Å (6 O), In at 2.19 Å (5 O)", "Bader_charge_e": -0.71}]}, "other_charges'_lowest_forms,_with_electrons_at_the_conduction_edge": {"−1": {"away_Å": 7.1, "over_this_start,_with_that_move_but_no_barrier_eV": {"HSE06, relaxed": 0.02}}, "−2": {"away_Å": 6.8, "over_this_start,_with_that_move_but_no_barrier_eV": {"r²SCAN": -1.49, "HSE06": -1.72, "DD-PBE0": -2.52, "HISS": -2.5, "HSE06, relaxed": -1.78}}}, "search": "36 relaxations at neighbouring places, 19 NEBs and 24 saddles, some of which may be the same", "hops": [{"hop": "the O–O bond passes to another pair of O", "saddles_on_the_way": 1, "film's_change": {"furthest_move": "O by 1.35 Å", "move_over_0.5_Å": "1 O", "bonds_broken": "1 In–O", "bonds_made": "2 In–O"}, "saddle": {"its_unstable_mode_moves_most": "O", "bonds": ["O–O at 1.856 Å", "O–O at 2.018 Å"], "its_anions": [{"atom": "O", "its_metals_(and_how_many_O_each_has)": "Ga at 1.87 Å (4 O), In at 2.15 Å (6 O), In at 2.45 Å (7 O)", "Bader_charge_e": -1.01}, {"atom": "O", "its_metals_(and_how_many_O_each_has)": "In at 2.18 Å (5 O), In at 2.21 Å (6 O), In at 2.33 Å (6 O)", "Bader_charge_e": -1.1}, {"atom": "O", "its_metals_(and_how_many_O_each_has)": "In at 2.13 Å (6 O), In at 2.21 Å (5 O)", "Bader_charge_e": -0.63}], "moving_O's_metals": "In at 2.13 Å (6 O), In at 2.21 Å (5 O)", "atoms_within_3.5_Å_of_the_moving_O_xyz": "O 0.00 0.00 0.00; O 0.68 1.62 -0.61; O -1.21 -1.29 0.97; In -1.84 0.91 0.55; In 0.30 -1.81 -1.24; O -0.53 1.92 1.88; O 0.51 -0.42 -2.78; Ga 1.26 1.17 -2.34; O -2.13 1.32 -1.56; O 2.92 -0.65 0.01; O 1.33 -0.65 2.61; Ga 0.20 0.70 3.06; In 0.34 -2.38 2.04; In 1.27 2.88 1.01; O 0.52 -3.31 0.16; O -1.74 -2.33 -1.79", "imaginary_wavenumber_cm⁻¹": 355}, "end": {"it_is": "a peroxide ion", "bonds": ["O–O at 1.481 Å"], "its_anions": [{"atom": "O", "its_metals_(and_how_many_O_each_has)": "Ga at 1.91 Å (4 O), In at 2.21 Å (6 O), In at 2.61 Å (7 O)", "Bader_charge_e": -0.78}, {"atom": "O", "its_metals_(and_how_many_O_each_has)": "In at 2.18 Å (6 O), In at 2.29 Å (6 O)", "Bader_charge_e": -0.63}]}, "end_over_the_start_eV": {"r²SCAN": 0.99, "HSE06": 1.07, "DD-PBE0": 1.09, "HISS": 1.18, "HSE06, relaxed": 1.07}, "barrier_eV": {"r²SCAN": 1.41, "HSE06": 1.83, "DD-PBE0": 1.9, "HISS": 2.2, "HSE06, relaxed": 1.84}, "barrier's_range_across_methods": {"eV": 0.8, "percent_of_their_mean": 43}, "zero-point_change_eV": -0.06, "rates": {"100 °C": {"prefactor_THz": 44.0, "log10_of_the_rate_per_second": {"r²SCAN": -5.4, "HSE06": -11.1, "DD-PBE0": -12.0, "HISS": -16.1, "HSE06, relaxed": -11.2}, "range_in_decades": 10.7}, "250 °C": {"prefactor_THz": 34.0, "log10_of_the_rate_per_second": {"r²SCAN": 0.0, "HSE06": -4.1, "DD-PBE0": -4.8, "HISS": -7.7, "HSE06, relaxed": -4.2}, "range_in_decades": 7.7}, "400 °C": {"prefactor_THz": 30.0, "log10_of_the_rate_per_second": {"r²SCAN": 2.9, "HSE06": -0.2, "DD-PBE0": -0.8, "HISS": -3.0, "HSE06, relaxed": -0.3}, "range_in_decades": 6.0}}}], "barriers_of_the_other_hops_that_were_found,_in_r²SCAN_at_the_lower_cutoff_eV": [1.48, 1.69, 1.84, 2.16, 2.28, 2.31], "notes": ["In r²SCAN, HSE06, DD-PBE0, HISS and relaxed HSE06, another charge's lowest form lies under the top of every hop that was found, so it may sooner change its charge in a film that has free electrons. Doing so in place may take more."]}], "note_on_the_runs": "A run of rough relaxations has up to four, with the time of all and the steps of the longest.", "run_times": ["rough r²SCAN relaxations of a search, in our DFT code, 15 runs (181 atoms): 531 to 2,306 s each on 4 vCPUs (AMD EPYC, AMD EPYC 9755, Intel Xeon).", "rough r²SCAN bands, with their saddles and descents, in our DFT code, 39 runs (181 atoms): 572 to 6,872 s each on 4 vCPUs (AMD EPYC, AMD EPYC 9755, Intel Xeon).", "r²SCAN saddle search and single point, in our DFT code, 3 runs (181 atoms): 349 to 1,238 s each on 8 vCPUs (AMD EPYC, Intel Xeon).", "single points in HSE06, DD-PBE0, HISS, with the search for lower states, in our DFT code, 6 runs (181 atoms): 41 to 58 s each on one H100.", "HSE06 saddle search and single point, in our DFT code, 3 runs (181 atoms): 31 to 32 s each on one H100.", "r²SCAN relaxation and single point, in our DFT code, 3 runs (181 atoms): 250 to 730 s each on 8 vCPUs (AMD EPYC 9755, Intel Xeon).", "HSE06 relaxation and single point, in our DFT code, 3 runs (181 atoms): 22 to 29 s each on one H100.", "the whole cell's rough r²SCAN force constants, by finite differences, in our DFT code, 5 runs (181 atoms): 196 to 229 s each on one H100."]}